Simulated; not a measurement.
{"film": "amorphous In–Hf oxide (In:Hf = 5:1)", "defect": "an oxygen vacancy", "series": "Oxygen vacancies in amorphous In–Hf oxide (In:Hf = 5:1), from site to site", "method": "Plane-wave PAW DFT in our DFT code, at the one k-point (¼, ¼, ¼) and at the film's own fixed lattice. r²SCAN found the structures, with the middle of a smooth cutoff at 330 eV in the searches and then at 540 eV. HSE06, DD-PBE0 and HISS are single points at those structures, at 510 eV. DD-PBE0 has 1/ε∞ = 0.243 of exact exchange, by the film's calculated ε∞, and HISS is a double range-separated hybrid. An even number of electrons was relaxed without spin, and then tested for a lower magnetic state in r²SCAN, but in the hybrids only at saddles with a narrow gap. \"HSE06, relaxed\" is no single point, but has each structure converged again in HSE06. At each charge DFT relaxed starting structures about the site, and for a full shell that stayed there a learned potential proposed more. The lowest form at the site was taken, which needn't be the lowest in the cell. Where hops were searched, it then settled, step by step, into any lower minimum that it reaches with its electrons kept, either over less than 0.2 eV or, if that minimum is no hop away, by a way no higher than its lowest hop. Values are for the settled form unless they say otherwise. A vacancy lies at that O site of the perfect film which is left over when all O are matched to those by the least movement, so it can move while trapped electrons stay on some of the same metals. An ionised one often settles at another site, and its main level then includes that move. Annealing, which wasn't done, would let an ionised one find lower sites and the glass close up further about it, and so raise its levels. Where no other start held two electrons, some moved metals or an O by 1 to 3 Å to make room for them, and how fast such a form arises is unknown. A hop moves an O or H by over 1.5 Å to another site, or changes what an H is bonded to. It keeps any trapped electrons at every minimum and saddle on its way, and in r²SCAN has a barrier back of at least 0.15 eV. Its barrier is r²SCAN's highest saddle over the start, with no zero-point energy or correction for images. Where it has several, those within 0.1 eV of that one were tested too, and some lower ones, as where its prefactor is large. Its rate adds the waiting time over any of them that lengthens the wait by a quarter or more in some method. An untested one may still be the slowest. A rate is along that one way, and counts no time in any minimum but the start. A hop's end may fall further. A single hop may be undone, so these aren't the activation energies of diffusion. Climbing-image nudged elastic bands (NEBs) ran towards the likeliest neighbouring minima. A saddle was sought at each hump, and any that converged was relaxed down both sides, until saddles, or NEBs with no hump, joined the two ends, or a few rounds had run. The lowest hops found are given, with each sort of end in turn. Rates are from harmonic transition-state theory with quantum modes and no thermal expansion, times Skodje and Truhlar's tunnelling factor for a parabolic barrier. A prefactor is one saddle's rate divided by exp(−barrier/kT), so it includes the zero-point energy, which the barrier leaves out. Every method's rate has r²SCAN's prefactor, in which any other mode within 15 cm⁻¹ of zero counts as 15. The modes are the whole cell's, at the lower cutoff. Structures and charges are r²SCAN's. A metal counts as bonded to O and to H within 2.65 and 2.45 Å for In and 2.75 and 2.45 Å for Hf. A bond to O is broken or made if it passes that by 0.15 Å on both sides. Coordinates are in Å from the O, the vacant site, the H or the middle of two H.", "film's_making": "The film is modelled by 6 cubic and periodic cells of 155 atoms, with no surface and no hydrogen of their own. They're fully oxidised (In at +3, Hf at +4), so no cation dopes them, and they have no carriers. A learned potential cooled each from a melt, at 30 K/ps from 1,900 to 700 K, at no pressure. Its cations began mixed at random, and cells so small can't show whether they would separate. 5 more of this film's cells were dropped for beginning to crystallise. r²SCAN relaxed the cells to zero pressure, though a cube keeps a shear stress, mostly of 1 to 2 GPa, and aged them: it put a vacancy (neutral, and +2) or a proton at each O, or a hydride beside each metal atom, relaxed, undid that and relaxed again, and kept forms that were over 0.04 eV lower with no O–O or metal–metal bond. A wider search can still find lower ones. A sputtered or ALD film isn't made so, and its structure may differ.", "known_errors": "A random sample of defects was repeated, across some tens of amorphous oxides of In or Sn with various other cations. At the same structures, 55 r²SCAN barriers differed in VASP by 0.04 eV (root mean square; 5% of their mean). Against the RPA at the same structures, 227 barriers differed by 14% of their mean in r²SCAN, 8% in HSE06, 7% in DD-PBE0 and 18% in HISS (root mean squares). On average r²SCAN's were 7% lower, and HISS's 7% higher. The following tests are of the same methods in amorphous In–Ga–Zn oxides, and not in this film. At 34 sites r²SCAN's search was repeated with twice the effort and another seed. Of their 50 lowest barriers, 37 stayed within 0.05 eV. The rest moved by a median of 24%, and three several-fold, mostly as the defect began in another form. At the full cutoff and with opposite finite differences, 12 hops' r²SCAN prefactors moved by 0.08 of a decade (root mean square; 20%), but the harmonic approximation itself wasn't tested. Converged again in cells eight times as large, in r²SCAN at the lower cutoff, 61 barriers moved by 0.10 eV (root mean square; 12% of their mean), and most where the defect rearranges the film widely. Nine more had saddles whose filled level lay over r²SCAN's conduction edge or within 0.3 eV of it, and at least four of those ionised. Even with their electrons kept at the defect, the nine fell by 25% on average (17% in HSE06 at those structures), and two by over 75%. ", "lab_check": "Nothing that this method gives for defects in this film has been checked against measurements. Against six measured amorphous oxides with Sn or Mg, HSE06's gaps were on average 31% too narrow, and HISS's and DD-PBE0's 12 and 15% off (root mean squares). What follows is of the same method in oxides of In, Ga and Zn alone. We found no measured barrier or rate that is known to be this defect's, so these values are unchecked. Models of films' anneals and transistors' drift that were built on like calculations have missed their tests against measurements.", "cell": {"atoms": "In50 Hf10 O95", "side_Å": 12.74, "film's_density_g/cm³": 7.47}, "site": "cell 4, site 87 (In3), an O that was chosen at random, apart from its cell's others", "charges": [{"charge": "+2", "start": {"vacant_O_site_in_the_perfect_film,_which_isn't_the_chosen_one": {"its_metals_(and_how_many_O_each_has)": "In at 2.09 Å (5 O), In at 2.12 Å (6 O), In at 2.13 Å (6 O)", "Bader_charge_e": -1.29, "electron's_potential_energy_over_the_mean_at_O_eV": 0.33}}, "search": "23 relaxations at neighbouring places, 48 NEBs and 57 saddles", "hops": [{"hop": "the vacancy moves", "saddles_on_the_way": 1, "film's_change": {"furthest_move": "O by 3.07 Å", "move_over_0.5_Å": "6 O and 5 In", "bonds_broken": "7 In–O", "bonds_made": "7 In–O"}, "saddle": {"its_unstable_mode_moves_most": "O", "moving_O's_metals": "In at 1.97 Å (5 O), In at 2.08 Å (6 O), In at 2.62 Å (6 O)", "atoms_within_3.5_Å_of_the_moving_O_xyz": "O 0.00 0.00 0.00; In -0.10 -1.42 1.36; In -0.44 2.00 -0.35; O 1.53 -2.09 -0.11; In 2.61 -0.09 -0.08; O 1.78 1.76 -0.82; O -0.81 1.34 -2.33; In -1.12 -0.69 -2.56; O -2.48 1.76 0.39; O -0.24 2.54 1.75; O -1.27 -0.51 3.01; O 1.04 -0.50 -3.12; O -2.83 -1.33 -1.29", "imaginary_wavenumber_cm⁻¹": 140}, "end": {"metals_about_the_emptied_site": "In4"}, "end_over_the_start_eV": {"r²SCAN": -0.25, "HSE06": -0.13, "DD-PBE0": -0.14, "HISS": 0.02, "HSE06, relaxed": -0.1}, "barrier_eV": {"r²SCAN": 0.75, "HSE06": 0.83, "DD-PBE0": 0.82, "HISS": 0.97, "HSE06, relaxed": 0.86}, "barrier's_range_across_methods": {"eV": 0.22, "percent_of_their_mean": 26}, "zero-point_change_eV": -0.03, "rates": {"100 °C": {"prefactor_THz": 8.9, "log10_of_the_rate_per_second": {"r²SCAN": 2.9, "HSE06": 1.7, "DD-PBE0": 1.8, "HISS": -0.1, "HSE06, relaxed": 1.4}, "range_in_decades": 3.0}, "250 °C": {"prefactor_THz": 8.1, "log10_of_the_rate_per_second": {"r²SCAN": 5.7, "HSE06": 4.9, "DD-PBE0": 5.0, "HISS": 3.6, "HSE06, relaxed": 4.6}, "range_in_decades": 2.1}, "400 °C": {"prefactor_THz": 7.8, "log10_of_the_rate_per_second": {"r²SCAN": 7.3, "HSE06": 6.7, "DD-PBE0": 6.7, "HISS": 5.7, "HSE06, relaxed": 6.5}, "range_in_decades": 1.7}}}, {"hop": "the vacancy moves", "saddles_on_the_way": 3, "at_the_highest": "a rearrangement on the way", "film's_change": {"furthest_move": "O by 1.54 Å", "move_over_0.5_Å": "5 O and 2 In", "bonds_broken": "4 In–O and 1 Hf–O", "bonds_made": "5 In–O"}, "saddle": {"its_unstable_mode_moves_most": "In", "moving_O's_metals": "In at 2.13 Å (5 O), In at 2.21 Å (5 O), In at 2.25 Å (6 O)", "atoms_within_3.5_Å_of_the_moving_O_xyz": "O 0.00 0.00 0.00; In -0.93 1.91 0.19; In 0.62 -0.06 2.12; In 0.37 -0.77 -2.08; O -0.68 1.69 2.25; O 2.69 -0.77 1.25; O 0.50 2.89 -0.95; O 1.47 -2.45 -1.24; In 3.10 0.25 -0.39; O 2.30 0.23 -2.21; O -0.81 0.86 -3.00; O 0.66 -2.10 2.50; O -2.81 1.69 -0.65", "imaginary_wavenumber_cm⁻¹": 50}, "end": {"metals_about_the_emptied_site": "In3"}, "end_over_the_start_eV": {"r²SCAN": 0.39, "HSE06": 0.33, "DD-PBE0": 0.34, "HISS": 0.26, "HSE06, relaxed": 0.36}, "barrier_eV": {"r²SCAN": 0.76, "HSE06": 0.78, "DD-PBE0": 0.78, "HISS": 0.86, "HSE06, relaxed": 0.8}, "barrier's_range_across_methods": {"eV": 0.1, "percent_of_their_mean": 12}, "zero-point_change_eV": -0.01, "other_saddles_that_slow_it": [{"over_r²SCAN's_highest_eV": {"r²SCAN": -0.06, "HSE06": -0.07, "DD-PBE0": -0.07, "HISS": -0.11}, "imaginary_wavenumber_cm⁻¹": 54, "zero-point_change_eV": 0.0, "prefactor_THz": {"100 °C": 1.2, "250 °C": 1.2, "400 °C": 1.3}}], "rates": {"100 °C": {"prefactor_THz": 3.2, "log10_of_the_rate_per_second": {"r²SCAN": 2.1, "HSE06": 1.8, "DD-PBE0": 1.8, "HISS": 0.9, "HSE06, relaxed": 1.6}, "range_in_decades": 1.2}, "250 °C": {"prefactor_THz": 3.2, "log10_of_the_rate_per_second": {"r²SCAN": 5.0, "HSE06": 4.8, "DD-PBE0": 4.8, "HISS": 4.2, "HSE06, relaxed": 4.6}, "range_in_decades": 0.8}, "400 °C": {"prefactor_THz": 3.2, "log10_of_the_rate_per_second": {"r²SCAN": 6.5, "HSE06": 6.4, "DD-PBE0": 6.4, "HISS": 6.0, "HSE06, relaxed": 6.3}, "range_in_decades": 0.6}}, "notes": ["Its rates count the other saddle given too, while the barrier and the prefactor beside them are those of r²SCAN's highest alone. A height over it is from single points at both saddles, as the search left them, with spin tested only at a narrow gap. Relaxed HSE06 takes HSE06's."]}, {"hop": "the vacancy moves", "saddles_on_the_way": 5, "film's_change": {"furthest_move": "O by 1.67 Å", "move_over_0.5_Å": "8 O and 5 In", "bonds_broken": "6 In–O", "bonds_made": "9 In–O"}, "saddle": {"its_unstable_mode_moves_most": "O", "moving_O's_metals": "In at 2.04 Å (5 O), In at 2.05 Å (5 O)", "atoms_within_3.5_Å_of_the_moving_O_xyz": "O 0.00 0.00 0.00; In 1.74 0.74 0.78; In -1.77 -1.03 0.05; O 0.79 2.66 0.09; O -2.77 0.83 0.07; O 1.72 -2.19 -1.03; O 1.91 1.24 -1.96; In 1.83 -0.74 -2.38; O -1.15 -2.99 0.26; In 0.25 2.55 -2.06; In -0.73 2.97 1.57", "imaginary_wavenumber_cm⁻¹": 94}, "end": {"metals_about_the_emptied_site": "In3"}, "end_over_the_start_eV": {"r²SCAN": 0.42, "HSE06": 0.49, "DD-PBE0": 0.49, "HISS": 0.58, "HSE06, relaxed": 0.54}, "barrier_eV": {"r²SCAN": 1.07, "HSE06": 1.22, "DD-PBE0": 1.21, "HISS": 1.41, "HSE06, relaxed": 1.26}, "barrier's_range_across_methods": {"eV": 0.34, "percent_of_their_mean": 27}, "zero-point_change_eV": -0.06, "rates": {"100 °C": {"prefactor_THz": 29.0, "log10_of_the_rate_per_second": {"r²SCAN": -1.0, "HSE06": -3.0, "DD-PBE0": -2.9, "HISS": -5.5, "HSE06, relaxed": -3.6}, "range_in_decades": 4.6}, "250 °C": {"prefactor_THz": 24.0, "log10_of_the_rate_per_second": {"r²SCAN": 3.1, "HSE06": 1.6, "DD-PBE0": 1.7, "HISS": -0.2, "HSE06, relaxed": 1.2}, "range_in_decades": 3.3}, "400 °C": {"prefactor_THz": 22.0, "log10_of_the_rate_per_second": {"r²SCAN": 5.3, "HSE06": 4.2, "DD-PBE0": 4.2, "HISS": 2.8, "HSE06, relaxed": 3.9}, "range_in_decades": 2.5}}}]}, {"charge": "0", "start": {"vacant_O_site_in_the_perfect_film": {"its_metals_(and_how_many_O_each_has)": "In at 2.00 Å (4 O), In at 2.10 Å (6 O), In at 2.23 Å (5 O)", "Bader_charge_e": -1.27, "electron's_potential_energy_over_the_mean_at_O_eV": 0.0}, "trapped_electrons": {"of_the_highest_filled_level": "In with 3 O has 25% (and gains 0.72 e), In with 5 O has 13% (and gains 0.38 e)", "closest_of_those_metals": "In–In at 2.78 Å, against 3.22 in the perfect film"}}, "search": "12 relaxations at neighbouring places, 14 NEBs and 13 saddles", "ionising": "It can give electrons to the conduction band. In r²SCAN the lowest such way found has its top 2.07 eV over the start. That is only an upper bound, and has no rate, since the band lies well over its true edge at this k-point.", "hops": [{"hop": "the vacancy moves", "saddles_on_the_way": 1, "at_the_highest": "a rearrangement on the way", "film's_change": {"furthest_move": "O by 1.84 Å", "move_over_0.5_Å": "1 O", "bonds_broken": "1 In–O", "bonds_made": "1 In–O"}, "saddle": {"its_unstable_mode_moves_most": "O", "moving_O's_metals": "In at 2.14 Å (5 O), In at 2.14 Å (4 O), In at 2.15 Å (4 O)", "atoms_within_3.5_Å_of_the_moving_O_xyz": "O 0.00 0.00 0.00; In -0.06 1.92 0.96; In 2.03 -0.52 0.44; In -0.72 0.44 -1.98; O 2.66 0.79 -1.08; O -2.44 1.37 -1.18; O 0.15 2.32 -2.07; In -1.59 -2.40 -1.25; O -2.03 1.72 1.77; O -0.59 -3.12 0.59; O 2.09 -2.48 -0.23; O -0.74 -1.07 3.05; In -3.25 0.46 0.66; O -2.92 -1.62 0.43", "imaginary_wavenumber_cm⁻¹": 142}, "end": {"trapped_electrons": {"of_the_highest_filled_level": "In with 4 O has 18% (and gains 0.59 e), In with 4 O has 16% (and gains 0.50 e)", "closest_of_those_metals": "In–In at 2.96 Å, against 3.80 in the perfect film"}, "metals_about_the_emptied_site": "In3"}, "end_over_the_start_eV": {"r²SCAN": 0.95, "HSE06": 1.06, "DD-PBE0": 1.07, "HISS": 1.27, "HSE06, relaxed": 0.98}, "barrier_eV": {"r²SCAN": 1.1, "HSE06": 1.35, "DD-PBE0": 1.37, "HISS": 1.67, "HSE06, relaxed": 1.35}, "barrier's_range_across_methods": {"eV": 0.57, "percent_of_their_mean": 41}, "zero-point_change_eV": -0.07, "rates": {"100 °C": {"prefactor_THz": 110.0, "log10_of_the_rate_per_second": {"HSE06": -4.1, "DD-PBE0": -4.4, "HISS": -8.5, "HSE06, relaxed": -4.2}, "range_in_decades": 4.4}, "250 °C": {"prefactor_THz": 88.0, "log10_of_the_rate_per_second": {"HSE06": 1.0, "DD-PBE0": 0.7, "HISS": -2.1, "HSE06, relaxed": 0.9}, "range_in_decades": 3.1}, "400 °C": {"prefactor_THz": 79.0, "log10_of_the_rate_per_second": {"HSE06": 3.8, "DD-PBE0": 3.6, "HISS": 1.4, "HSE06, relaxed": 3.8}, "range_in_decades": 2.4}}, "notes": ["At the saddle, in r²SCAN, the highest filled level lies over the conduction edge or within 0.3 eV of it, so in a larger cell the band may take its electrons.", "At the saddle, in HSE06, DD-PBE0, HISS and relaxed HSE06, two electrons are unpaired, though the structure was found without spin."]}], "notes": ["The search went on past any minimum in which its electrons stayed on the same two metals, or in the same lone pair of a Sn, Sb or Ge, and counted that as its own site."]}], "note_on_the_runs": "A run of rough relaxations has up to four, with the time of all and the steps of the longest.", "run_times": ["rough r²SCAN relaxations of a search, in our DFT code, 12 runs (154 atoms): 362 to 4,212 s each on 4 vCPUs (AMD EPYC, Intel Xeon).", "rough r²SCAN bands, with their saddles and descents, in our DFT code, 62 runs (154 atoms): 186 to 5,482 s each on 4 vCPUs (AMD EPYC, Intel Xeon).", "r²SCAN saddle search and single point, in our DFT code, 5 runs (154 atoms): 365 to 2,209 s each on 8 vCPUs (AMD EPYC, Intel Xeon).", "single points in HSE06, DD-PBE0, HISS, with the search for lower states, in our DFT code, 8 runs (154 atoms): 44 to 135 s each on one H100.", "HSE06 saddle search and single point, in our DFT code, 4 runs (154 atoms): 30 to 77 s each on one H100.", "r²SCAN relaxation and single point, in our DFT code, 4 runs (154 atoms): 267 to 405 s each on 8 vCPUs (AMD EPYC, Intel Xeon).", "HSE06 relaxation and single point, in our DFT code, 4 runs (154 atoms): 22 to 33 s each on one H100.", "the whole cell's rough r²SCAN force constants, by finite differences, in our DFT code, 7 runs (154 atoms): 165 to 198 s each on one H100.", "single points in r²SCAN, HSE06, DD-PBE0, HISS, with the search for lower states, in our DFT code, 2 runs (154 atoms): 46 to 55 s each on one H100."]}